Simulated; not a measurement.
{"series": "Ordered monolayers: R = butyl; bare Ti(0001); 4.49 molecules per nm²", "what_changes": "the head", "about": "These values are gathered from the members' own records, and the series may have further members that aren't given here. A pair of members is compared in the methods that have both. The methods disagree on it if two put it in opposite orders, each by more than any stated margin, and it's otherwise too close to tell if one is within that margin. Signs are counted likewise. A percentage is null where the mean size is within the margin. Agreement between methods doesn't show that they're right.", "quantities": [{"quantity": "the energy of the equation, per molecule, in eV", "methods_and_checks": ["Plane-wave PAW DFT in VASP 6.6.1, at 0 K with no vibrations. rev-vdW-DF2 relaxed the structures, and r²SCAN+rVV10, optB88-vdW and BEEF-vdW are single points on those. These calculations missed our marks against measured monolayers, as their changes of work function are off by 69 to 87%, mostly too negative, and their energies are unchecked. A second, harder search of 55 random layers found a packing over 0.1 eV lower for 3 of them, by up to 0.3 eV (16%). It moved their changes of work function, which depend strongly on the packing, by about 0.14 eV (12%) on average, and by up to 1.6 eV."], "members": [{"member": "R–COOH → RCOO* + ½ H₂", "note": "A carboxylate has bent over, and binds through its carbon too, with two single C–O bonds. Its dipole is unlike the upright form's. A run with spin in rev-vdW-DF2, on the relaxations' k-points, kept 2.1 μB a cell, which the values leave out.", "rev-vdW-DF2": -5.15, "r²SCAN+rVV10": -5.63, "optB88-vdW": -5.39, "BEEF-vdW": -4.53}, {"member": "R–NH₂ → RNH₂*", "note": "A run with spin in rev-vdW-DF2, on the relaxations' k-points, kept 2.3 μB a cell, which the values leave out.", "rev-vdW-DF2": -1.35, "r²SCAN+rVV10": -1.47, "optB88-vdW": -1.49, "BEEF-vdW": -1.14}, {"member": "R–PO(OH)₂ → RPO₃H* + ½ H₂", "note": "A run with spin in rev-vdW-DF2, on the relaxations' k-points, kept 1.8 μB a cell, which the values leave out.", "rev-vdW-DF2": -4.12, "r²SCAN+rVV10": -4.46, "optB88-vdW": -4.39, "BEEF-vdW": -3.61}, {"member": "R–SH → RS* + ½ H₂", "note": "A run with spin in rev-vdW-DF2, on the relaxations' k-points, kept 1.8 μB a cell, which the values leave out.", "rev-vdW-DF2": -2.98, "r²SCAN+rVV10": -3.23, "optB88-vdW": -3.1, "BEEF-vdW": -2.64}], "agreement": {"margin": 0.1, "all methods": {"on_each_member's_sign": {"agree": 4, "disagree": 0}, "on_each_pair's_order": {"agree": 6, "disagree": 0}}, "r²SCAN+rVV10 against rev-vdW-DF2": {"on_each_member's_sign": {"agree": 4, "disagree": 0}, "on_each_pair's_order": {"agree": 6, "disagree": 0}, "mean_difference": -0.297, "mean_absolute_difference_as_percent_of_the_mean_size": 8.7, "mean_absolute_difference_in_changes_between_members_as_percent_of_their_mean_size": 9.3}, "optB88-vdW against rev-vdW-DF2": {"on_each_member's_sign": {"agree": 4, "disagree": 0}, "on_each_pair's_order": {"agree": 6, "disagree": 0}, "mean_difference": -0.192, "mean_absolute_difference_as_percent_of_the_mean_size": 5.7, "mean_absolute_difference_in_changes_between_members_as_percent_of_their_mean_size": 4.4}, "BEEF-vdW against rev-vdW-DF2": {"on_each_member's_sign": {"agree": 4, "disagree": 0}, "on_each_pair's_order": {"agree": 6, "disagree": 0}, "mean_difference": 0.42, "mean_absolute_difference_as_percent_of_the_mean_size": 12.4, "mean_absolute_difference_in_changes_between_members_as_percent_of_their_mean_size": 11.2}}}, {"quantity": "the change of work function, in eV", "methods_and_checks": ["Plane-wave PAW DFT in VASP 6.6.1, at 0 K with no vibrations. rev-vdW-DF2 relaxed the structures, and r²SCAN+rVV10, optB88-vdW and BEEF-vdW are single points on those. These calculations missed our marks against measured monolayers, as their changes of work function are off by 69 to 87%, mostly too negative, and their energies are unchecked. A second, harder search of 55 random layers found a packing over 0.1 eV lower for 3 of them, by up to 0.3 eV (16%). It moved their changes of work function, which depend strongly on the packing, by about 0.14 eV (12%) on average, and by up to 1.6 eV."], "members": [{"member": "R–COOH → RCOO* + ½ H₂", "note": "A carboxylate has bent over, and binds through its carbon too, with two single C–O bonds. Its dipole is unlike the upright form's. A run with spin in rev-vdW-DF2, on the relaxations' k-points, kept 2.1 μB a cell, which the values leave out.", "rev-vdW-DF2": -1.45, "r²SCAN+rVV10": -1.7, "optB88-vdW": -1.38, "BEEF-vdW": -1.29}, {"member": "R–NH₂ → RNH₂*", "note": "A run with spin in rev-vdW-DF2, on the relaxations' k-points, kept 2.3 μB a cell, which the values leave out.", "rev-vdW-DF2": -2.66, "r²SCAN+rVV10": -2.91, "optB88-vdW": -2.66, "BEEF-vdW": -2.58}, {"member": "R–PO(OH)₂ → RPO₃H* + ½ H₂", "note": "A run with spin in rev-vdW-DF2, on the relaxations' k-points, kept 1.8 μB a cell, which the values leave out.", "rev-vdW-DF2": -2.22, "r²SCAN+rVV10": -2.48, "optB88-vdW": -2.2, "BEEF-vdW": -2.11}, {"member": "R–SH → RS* + ½ H₂", "note": "A run with spin in rev-vdW-DF2, on the relaxations' k-points, kept 1.8 μB a cell, which the values leave out.", "rev-vdW-DF2": -1.94, "r²SCAN+rVV10": -2.21, "optB88-vdW": -1.92, "BEEF-vdW": -1.83}], "agreement": {"margin": 0.3, "all methods": {"on_each_member's_sign": {"agree": 4, "disagree": 0}, "on_each_pair's_order": {"agree": 5, "disagree": 0, "too_close_to_tell": 1}}, "r²SCAN+rVV10 against rev-vdW-DF2": {"on_each_member's_sign": {"agree": 4, "disagree": 0}, "on_each_pair's_order": {"agree": 5, "disagree": 0, "too_close_to_tell": 1}, "mean_difference": -0.257, "mean_absolute_difference_as_percent_of_the_mean_size": 12.5, "mean_absolute_difference_in_changes_between_members_as_percent_of_their_mean_size": 1.8}, "optB88-vdW against rev-vdW-DF2": {"on_each_member's_sign": {"agree": 4, "disagree": 0}, "on_each_pair's_order": {"agree": 5, "disagree": 0, "too_close_to_tell": 1}, "mean_difference": 0.0275, "mean_absolute_difference_as_percent_of_the_mean_size": 1.3, "mean_absolute_difference_in_changes_between_members_as_percent_of_their_mean_size": 5.4}, "BEEF-vdW against rev-vdW-DF2": {"on_each_member's_sign": {"agree": 4, "disagree": 0}, "on_each_pair's_order": {"agree": 5, "disagree": 0, "too_close_to_tell": 1}, "mean_difference": 0.115, "mean_absolute_difference_as_percent_of_the_mean_size": 5.6, "mean_absolute_difference_in_changes_between_members_as_percent_of_their_mean_size": 6.1}}}]}